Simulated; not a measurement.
{"formula": "Fr5AgO2Te", "space_group": "P4/mmm", "property": "band gap", "method": {"name": "HSE06, without phonons or spin–orbit coupling, but for the values that name the coupling", "program": "dft", "known_error": "In our tests on 80 compounds of Cu or Ag, HSE06 missed the measured gap by 0.35 eV on average, and was usually too narrow."}, "notes": ["The change that spin–orbit coupling makes to the gap is from HSE06 made self-consistent with it.", "The remaining notes are on the crystal's structure and ground state.", "Nearly all the compounds of Fr from which the hull is built are copies of like elements' compounds, so a missing competing phase is likelier than usual."], "structure": {"cell": {"a": 6.039, "c": 9.945}, "sites": [["Fr", "1a", 0, 0, 0], ["Fr", "4i", 0, 0.5, 0.2688], ["Ag", "1b", 0, 0, 0.5], ["O", "2g", 0, 0, 0.298], ["Te", "1c", 0.5, 0.5, 0]], "relaxed_in": "r²SCAN+rVV10", "starting_structure": "a guess, made by putting other elements into another crystal's structure, with its cell estimated from like compounds, by learned potentials and a fit to DFT's volumes"}, "values": {"band_gap_eV": 1.76, "gap_type": "indirect, but nearly direct", "valence_top_at": "Z", "conduction_bottom_at": "Γ", "least_direct_gap_eV": 1.79, "least_direct_gap_at": "Γ", "band_gap_with_spin_orbit_eV": 1.76, "gap_type_with_spin_orbit": "indirect", "least_direct_gap_with_spin_orbit_eV": 1.8}, "ground_state": {"method": "r²SCAN+rVV10", "program": "dft", "energy_above_hull_meV_per_atom": 27, "band_gap_eV": 0.86, "band_gap_with_spin_orbit_eV": 0.87, "magnetic_order": "none"}, "run_times": {"this_property": ["HSE06 single point with band energies (9 atoms, 75 k-points, bands at 3 k-points): 43 s on 32 vCPUs (Intel Xeon).", "HSE06 single point (9 atoms, 18 k-points): 11 s on 16 vCPUs (Intel Xeon).", "HSE06+SOC single point (9 atoms, 18 k-points): 7.1 min on 32 vCPUs (Intel Xeon).", "Together these used 4.2 vCPU-hours."]}}